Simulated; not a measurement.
{"formula": "Nb6SnTe", "space_group": "Pm-3", "property": "Bader charges", "method": {"name": "r²SCAN, with Bader's analysis of the density", "program": "our DFT code", "known_error": "In our tests on over 100 crystals, our DFT code's and VASP's mean charges of an element differed by 0.01 e in the median, and by about 0.3 e at most, in perchlorates, where our DFT code's match a calculation with all the electrons."}, "notes": ["A Bader charge is not an oxidation state: in a salt it's usually smaller, and in an alloy it also counts how the atoms share the space.", "Our own script averages the atoms' charges, and gives any maximum of the density on a bond between two like atoms of a non-metal or metalloid to those atoms.", "Electrons between the atoms, as in an electride, count as an atom's unless the density has a maximum there.", "The values leave out spin–orbit coupling."], "structure": {"cell": {"a": 5.284}, "sites": [["Nb", "6f", 0.2511, 0, 0.5], ["Sn", "1a", 0, 0, 0], ["Te", "1b", 0.5, 0.5, 0.5]], "relaxed_in": "r²SCAN", "starting_structure": "a guess, made by putting other elements into another crystal's structure, and relaxing or resizing it with learned potentials"}, "values": {"mean_charges_e": {"Nb": 0.35, "Sn": -0.92, "Te": -1.19}, "mean_basin_volumes_Å3": {"Nb": 17.0, "Sn": 21.8, "Te": 23.7}}, "ground_state": {"method": "r²SCAN", "program": "our DFT code", "energy_above_hull_meV_per_atom": 0, "magnetic_order": "none"}, "run_times": {"this_property": ["Our DFT code, r²SCAN single point with Bader charges (8 atoms, 686 k-points): 16 s on 4 vCPUs (AMD EPYC)."]}}